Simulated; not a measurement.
{"property": "how strain changes a point defect's energies", "host": "zinc-blende GaAs", "formula": "GaAs", "defect": "Li on a site of Ga", "symbol": "Li_Ga", "method": "Plane-wave PAW DFT, in a supercell of 256 sites with one k-point away from Γ, Gaussian smearing of 0.01 eV and no symmetry, at 0 K and without vibrations, dispersion or spin–orbit coupling. Each charge starts from its own lowest site, structure and spin, which a search of many sites, rebonded shapes and random moves had found in r²SCAN and HSE06, without strain. Other low shapes or spins were tried again here, and any that came lower was taken. HSE06 relaxed the atoms to 0.005 eV/Å without strain, and to 0.01 at each strain of the series. DD-r²SCAN and r²SCAN each moved the atoms again, without strain. Each method has its own lattice and elastic constants, and its cutoff's middle is 390 eV in HSE06, 450 eV in DD-r²SCAN and 450 eV in r²SCAN. DD-r²SCAN is a dielectric-dependent global hybrid on r²SCAN, whose 8.6% of exact exchange is the inverse of r²SCAN's optical permittivity. G₀W₀ gives only the slope of the host's gap, on r²SCAN's orbitals and lattice and among 6×6×6 k-points, and warned that its gap or screening isn't converged. Each relaxed cell was searched for lower electronic states. A strained one starts from the unstrained structure and magnetic order, so another form may come lower under strain. Dipoles come from the stress less the perfect supercell's, averaged over the defect's own symmetry. Charged formation energies have Kumagai and Oba's correction, with r²SCAN's static permittivity and its slope in the strain. Their dipoles take the band edge's own slope, in place of the program's estimated offset.", "known_error": "Against measurements, and as a share of their mean size, HSE06 missed the volumes of 12 dopants in Si, Ge, GaAs and diamond by 20% on average, the pressure shifts of 16 levels in Si, Ge, GaAs and InP by 19%, and the traceless dipoles of 6 defects in Si and diamond by 26%, with every clear sign right. Most of those levels' shifts are largely the band's own. No other host was checked, and so no oxide or nitride.", "definitions": "Strain and stress are positive in tension. The conventional cell's a lies along x and its b in the plane of x and y, and tensors are listed as xx, yy, zz, yz, xz and xy. The elastic dipole is minus the formation energy's slope in the strain, with the atoms' chemical potentials fixed. The relaxation volume is that energy's slope in the pressure, where 1 Å³ is 6.24 meV/GPa. It's the crystal's change of volume at a fixed number of sites. An atom's listed neighbours are only its nearest, and may leave out bonds that are over about a tenth longer. A charged defect's values depend on where its electrons go, and have the Fermi level tied to the valence band's top unless they name the conduction band. Where a strain splits either edge, dipoles and slopes take its mean, while the series takes the highest valence state and the lowest conduction one. Under biaxial strain the crystal is a film on the named plane with a free face, and under uniaxial stress a bar along the named direction with free sides, both by linear elasticity.", "notes": [], "host_crystal": {"space_group": "F-43m", "a_b_c_Å": {"HSE06": [5.684, 5.684, 5.684], "DD-r²SCAN": [5.658, 5.658, 5.658], "r²SCAN": [5.668, 5.668, 5.668]}, "volume_per_atom_Å3": {"HSE06": 22.95, "DD-r²SCAN": 22.64, "r²SCAN": 22.76}, "bulk_modulus_GPa": {"HSE06": 72, "DD-r²SCAN": 75, "r²SCAN": 72}, "elastic_constants_in_HSE06_GPa": {"C11": 117, "C12": 50, "C44": 60}, "band_gap_eV": {"HSE06": 1.28, "DD-r²SCAN": 1.4, "r²SCAN": 0.96}, "gap_under_pressure_meV_per_GPa": {"HSE06": 117.0, "DD-r²SCAN": 113.9, "r²SCAN": 110.7, "G₀W₀": 123.9}, "dipole_to_add_per_unit_charge_for_the_conduction_band_in_HSE06_eV": [8.4, 8.4, 8.4, 0.0, 0.0, 0.0]}, "states": [{"charge": -2, "net_spin_μB": 0, "structure_in_HSE06": {"point_group_within_0.04_Å": "-43m", "in_words": "One Li has 4 As at 2.42 Å, and lies on a site of Ga, which in the perfect crystal has 4 neighbours at a mean 2.46 Å.", "nearest_atoms_Å": ["Li 0.00 0.00 0.00", "As -1.40 -1.40 -1.40", "As 1.40 1.40 -1.40", "As 1.40 -1.40 1.40", "As -1.40 1.40 1.40"]}, "Bader_charges_and_volumes_in_HSE06": "Li +0.84 e and 3.4 Å³; the perfect host's As -0.82 e and 29.4 Å³; the perfect host's Ga +0.82 e and 16.5 Å³", "elastic_dipole_eV": {"HSE06": [-0.1, -0.1, -0.1, 0.0, 0.0, 0.0], "DD-r²SCAN": [0.1, 0.1, 0.1, 0.0, 0.0, 0.0], "r²SCAN": [-0.1, -0.1, -0.1, 0.0, 0.0, 0.0]}, "relaxation_volume_Å3": {"HSE06": -0.2, "DD-r²SCAN": 0.2, "r²SCAN": -0.2}, "relaxation_volume_with_the_Fermi_level_at_the_conduction_band_Å3": {"HSE06": -37.7, "DD-r²SCAN": -36.3, "r²SCAN": -35.7}, "slopes_of_the_formation_energy": {"meV_per_%_of_biaxial_strain": {"(0 0 1)": {"HSE06": 1, "DD-r²SCAN": -1, "r²SCAN": 1}}, "meV_per_%_of_strain_under_uniaxial_stress": {"[1 1 0]": {"HSE06": 1, "DD-r²SCAN": 0, "r²SCAN": 1}}}}], "agreement_of_the_methods": "Each of the defect's volumes and slopes has 3 methods. Of the 1 that aren't close to zero, they agree on every sign, and their range is a median 5% of the largest size.", "series_in_HSE06": {"hydrostatic_pressure": {"volume_change_%": [-1.5, 0.0, 1.5], "pressure_GPa": [1.12, 0.0, -1.04], "band_gap_eV": [1.413, 1.285, 1.158], "charge_-2": {"change_in_formation_energy_meV": [-4, 0, -3], "mean_distance_from_Li_to_its_4_nearest_As_Å": [2.401, 2.423, 2.445]}}, "biaxial_strain_on_(0 0 1)": {"strain_%": [-2.0, -1.0, 0.0, 1.0, 2.0], "stress_GPa": [-2.67, -1.29, 0.0, 1.2, 2.32], "volume_change_per_unit_strain": 1.15, "band_gap_eV": [1.392, 1.342, 1.285, 1.114, 0.947], "rise_of_the_valence_top_beyond_its_mean_slope_meV": [82, 39, 0, 72, 141], "what_spin–orbit_coupling_would_add_to_that_rise_meV": [1, 1, 0, -29, -48], "charge_-2": {"change_in_formation_energy_meV": [-187, -84, 0, -148, -297], "mean_distance_from_Li_to_its_4_nearest_As_Å": [2.39, 2.406, 2.423, 2.439, 2.456]}}, "uniaxial_stress_along_[1 1 0]": {"strain_%": [-1.0, 0.0, 1.0], "stress_GPa": [-1.25, 0.0, 1.19], "volume_change_per_unit_strain": 0.56, "band_gap_eV": [1.27, 1.285, 1.2], "rise_of_the_valence_top_beyond_its_mean_slope_meV": [59, 0, 34], "what_spin–orbit_coupling_would_add_to_that_rise_meV": [-24, 0, -7], "charge_-2": {"change_in_formation_energy_meV": [-122, 0, -71], "mean_distance_from_Li_to_its_4_nearest_As_Å": [2.415, 2.423, 2.43]}}}, "run_times": ["r²SCAN relaxation and search for lower states of the perfect supercell, in the DFT code (256 atoms): 281 s on 32 vCPUs (AMD EPYC).", "r²SCAN relaxation, in the DFT code, 2 runs (256 atoms): 325 to 424 s each on 16 vCPUs (AMD EPYC).", "HSE06 relaxation and search for lower states of the perfect supercell, in the DFT code (256 atoms): 90 s on one H200.", "HSE06 relaxation and search for lower states, in the DFT code (256 atoms): 110 s on one H200.", "HSE06 relaxations and searches for lower states under strain of the perfect supercell, in the DFT code, 3 runs (256 atoms): 169 to 311 s each on one H200.", "HSE06 relaxations and searches for lower states under strain, in the DFT code (256 atoms): 708 s on one H200.", "DD-r²SCAN relaxation and search for lower states of the perfect supercell, in the DFT code (256 atoms): 122 s on one H200.", "DD-r²SCAN relaxation and search for lower states, in the DFT code (256 atoms): 122 s on one H200.", "r²SCAN relaxation and search for lower states, in the DFT code (256 atoms): 528 s on 32 vCPUs (AMD EPYC)."]}